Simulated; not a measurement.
{"formula": "Sr2GaSn", "space_group": "Amm2", "property": "plasma frequency and Fermi velocity", "method": {"name": "r²SCAN", "program": "The DFT code and BoltzTraP2 26.3.1", "known_error": "In our tests on 28 metals, its plasma frequencies missed the measured ones by 13% in the median and were mostly too high, most of all in the magnets Fe and FeSn, at 1.7 and 2.6 times the measured."}, "notes": ["BoltzTraP2 interpolated the bands from 662 irreducible k-points. The sums over the Fermi surface are at 300 K, without spin–orbit coupling. The plasma frequency is Drude's, unscreened. All electrons are taken to have one mean free path λ, which isn't calculated. Correlations that make electrons heavier are left out."], "values": {"plasma_frequency_eV": 2.17, "rms_fermi_velocity_1e5_m_per_s": 4.29, "resistivity_times_mean_free_path_1e-16_ohm_m2": 46.1, "lowest_plasma_frequency_eV": 0.94, "highest_plasma_frequency_eV": 3.33, "resistivity_times_mean_free_path_along_best_axis_1e-16_ohm_m2": 19.9, "resistivity_times_mean_free_path_along_worst_axis_1e-16_ohm_m2": 219}, "structure": {"cell": {"a": 4.499, "b": 4.862, "c": 12.084}, "sites": [["Sr", "2a", 0, 0, 0], ["Sr", "2b", 0.5, 0, 0.2792], ["Ga", "2a", 0, 0, 0.712], ["Sn", "2b", 0.5, 0, 0.572]], "relaxed_in": "r²SCAN", "starting_structure": "a guess, made by putting other elements into another crystal's structure, and relaxing or resizing it with learned potentials"}, "ground_state": {"method": "r²SCAN", "program": "dft", "energy_above_hull_meV_per_atom": 32, "magnetic_order": "none"}, "notes_on_the_results": {"notes": ["The plasma frequency is 3.33 eV along b, 1.45 along a and 0.94 along c, with a root mean square of 2.17. On their own k-mesh, these sums have 0.32 states per eV and atom at the Fermi level.", "The resistivity times λ is 19.9 × 10⁻¹⁶ Ω m² along b, 98.3 along a and 219 along c, with a harmonic mean of 46.1."]}, "run_times": {"this_property": ["r²SCAN single point with band energies, 4 runs (4 atoms, 320 k-points): from 14 s (bands at 106 k-points) to 33 s (bands at 320 k-points) on 4 vCPUs (AMD EPYC), summing to 1.8 min.", "r²SCAN single point with band energies (4 atoms, 320 k-points, bands at 662 k-points): 11 s on 16 vCPUs (AMD EPYC).", "BoltzTraP2, band interpolation and Boltzmann transport, 3 runs (4 atoms, 3 bands): from 3 s (106 irreducible k-points) to 4 s (662 irreducible k-points) on 4 vCPUs (AMD EPYC), summing to 10 s.", "Together these used 11 vCPU-minutes."]}}